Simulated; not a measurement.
{"formula": "SrTmSi4N7", "space_group": "P6_3mc", "property": "refractive index and optical absorption", "method": {"name": "r²SCAN by independent particles, moved to HSE06's gap, without excitons, local fields, phonons or spin–orbit coupling", "program": "our DFT code", "known_error": "We have no test with 4f electrons held in the core, and in our tests on 54 other crystals with direct gaps over 1.2 eV, it missed the refractive index measured below the gap by 3% on average."}, "notes": ["The 4f electrons of Tm are held in the core, so every transition from or to them is missing, and the real crystal can absorb light below these onsets.", "The remaining notes are on the crystal's structure and ground state.", "Tm is calculated as trivalent, with its 4f electrons held in the core, so their moment and levels are left out. Its PAW file is pslibrary's, regenerated with an added f projector that was set by agreement with VASP.", "Tm's empty 4f level may really lie below the conduction band, and narrow the gap.", "The gap in r²SCAN is usually too narrow, unless a real 4f level lies inside it."], "structure": {"cell": {"a": 5.984, "c": 9.752}, "sites": [["Sr", "2b", "1/3", "2/3", 0], ["Tm", "2b", "1/3", "2/3", 0.3707], ["Si", "2a", 0, 0, 0.4467], ["Si", "6c", 0.1738, 0.8262, 0.6804], ["N", "2a", 0, 0, 0.2556], ["N", "6c", 0.154, 0.846, 0.5064], ["N", "6c", 0.4893, 0.5107, 0.7337]], "relaxed_in": "r²SCAN", "starting_structure": "a guess, made by putting other elements into another crystal's structure, and relaxing or resizing it with learned potentials"}, "values": {"refractive_index_at_long_wavelengths": 2.11, "electronic_permittivity": 4.44, "refractive_index_at_589_nm": 2.15, "refractive_index_at_589_nm_by_polarisation": {"across c": 2.15, "along c": 2.16}, "birefringence_at_long_wavelengths": 0.01, "birefringence_at_589_nm": 0.013, "abbe_number": 36, "onset_of_direct_absorption_at_1_per_μm_eV": 4.74, "onset_above_band_gap_eV": 0.44, "onset_of_direct_absorption_at_10_per_μm_eV": 5.39, "direct_absorption_at_589_nm_per_μm": 0, "efficiency_of_an_ideal_solar_cell_0.5_μm_thick_by_direct_absorption_percent": 0.0}, "ground_state": {"method": "r²SCAN", "program": "our DFT code", "energy_above_hull_meV_per_atom": 0, "magnetic_order_without_4f_moments": "none"}, "notes_on_the_results": {"notes": ["Every transition is moved up by 0.74 eV, which makes the least direct gap 4.45 eV, as in HSE06. The band gap in HSE06 is 4.30 eV, and without phonons nothing is absorbed between the two.", "The transition across r²SCAN's least direct gap, at Γ, is forbidden or nearly so: its Kane energy 2|p|²/m is under 0.01 eV. The first transition at that point whose mean Kane energy is 1 eV or more lies 0.48 eV higher.", "Some polarisation reaches 1 per μm at 4.71 eV, and at 5.00 eV all of them do, a spread of 0.30 eV. By axis, it is first reached at 5.00 eV across c and 4.71 eV along c.", "Up to 11 eV, the mean ε₂, smoothed by 0.1 eV, has a peak of 5.7 at 8.7 eV.", "The onsets share the error of HSE06's gap. In our tests on crystals other than halides to which it gave 4 to 6 eV, HSE06 missed 14 measured band gaps by 0.4 eV on average, nearly always too narrow, and 28 edges of absorption by as much, either way."]}, "run_times": {"this_property": ["Our DFT code, HSE06 single point with band energies (26 atoms, 32 k-points, bands at 2 k-points): 1.7 min on 16 vCPUs (Intel Xeon).", "Our DFT code, r²SCAN single point with independent-particle optics (26 atoms, 75 k-points, 162 bands, k·p interpolation between the k-points): 91 s on 4 vCPUs (Intel Xeon).", "Our DFT code, r²SCAN single point with independent-particle optics (26 atoms, 75 k-points, 1 k-point for the optics, 62 empty bands): 47 s on 4 vCPUs (Intel Xeon).", "Together these used 36 vCPU-minutes."]}}